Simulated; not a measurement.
{"material": "Pnma Na₂S₅(110) on Pna2₁ BiInO₃(100)", "family": "junctions of semiconductors and insulators", "design": {"substrate": "BiInO3", "film": "Na2S5", "fit": 1}, "method": "One abrupt interface between two stoichiometric slabs in vacuum, at 0 K, with the film strained to the substrate. Indices are on the axes of each space group's standard setting. Each crystal was relaxed beforehand in r²SCAN+rVV10 in VASP. The learned potential PET-MAD ranked its faces and endings, and with D3 chose the arrangement, and but for magnetic metals and some other magnets set the film's thinning and inner displacements and each slab's far face, which DFT holds as they are. r²SCAN+rVV10 in our DFT code (PAW, 480 eV, dipole correction) relaxed up to 6 Å on each side of the interface, and the same atoms of each slab alone, for up to three pairs of endings. The values are those of the pair with the highest work of separation less the cost of its two cuts, which is the potential's less what the bare slabs gain in DFT. Band edges are those of the unstrained bulk crystals in HSE06, plus any spin–orbit shift, lined up by the atoms' potentials in each slab's middle, and followed to the interface along any field there. The spin–orbit shifts of BiInO₃ are HSE06's own, on that build. They're how far the whole zone's edges move, against the mean potential, when the coupling is turned on.", "check_against_measurements": {"summary": "The valence offsets were compared with published measurements on 103 pairs, whatever face was measured, and the conduction offsets on 40, many of them derived from measured gaps. They were 0.91 and 0.93 eV off (root mean square). Half of the valence offsets were within 0.38 eV, but 19 missed by over 1 eV, and the worst by 3.9 eV. Sorted afterwards, those with a face that is said to be made neutral by a partly filled plane, or with a warning of a field, did no better than predicting no change, and those with a gap of over 6 eV were about 1.2 eV off. The work and the dipole are unchecked. About a fifth of the library was added after this comparison: most of its magnets, ordered alloys and semimetals, every crystal of over 24 atoms, and those with Pr, Nd or a noble gas.", "properties": {"valence offset": {"bar": "missed, with a mean error in a change of 0.92 eV, against a bar of 0.35 and 1.76 for predicting no change", "least_change_taken_as_resolved": "0.95 eV"}, "conduction offset": {"bar": "missed, with a mean error in a change of 0.70 eV, against a bar of 0.35 and 1.42 for predicting no change", "least_change_taken_as_resolved": "0.95 eV"}}}, "warnings": ["Only those faces of Na₂S₅ that have small cells were tried, so it may have one of lower energy.", "Nothing tests how far the two crystals would react in time, or whether this interface could be grown. Other faces, endings or oxygen contents can give very different values."], "caution": "Some of these results are doubtful; see the notes after them.", "substrate": {"formula": "BiInO3", "space_group": "Pna2_1", "lattice_lengths_A": [5.972, 5.618, 8.322], "face": "(100)", "cells_in_the_ending": 1, "outer_planes_before_relaxing": "O₂, BiO at 0.9 Å, In₂O at 1.3 Å, Bi at 1.6 Å", "on_the_relaxed_bare_face": "each element's outermost atom lies at a depth of 0.0 Å for O, 0.5 Å for Bi and 1.1 Å for In", "hse06_gap_eV": 3.68, "r2scan_rvv10_gap_without_spin_orbit_coupling_eV": 3.42, "spin_orbit_coupling_included": true, "bare_ionisation_energy_eV": 6.92, "bare_electron_affinity_eV": 3.24}, "film": {"formula": "Na2S5", "space_group": "Pnma", "lattice_lengths_A": [7.573, 14.385, 5.74], "face": "(110)", "cells_in_the_ending": 1, "outer_planes_before_relaxing": "NaS, S at 0.9 Å, S₃ at 1.5 Å, Na₂ at 2.2 Å (the cut goes through a plane of NaS₂, and leaves it partly filled, with NaS)", "on_the_relaxed_bare_face": "each element's outermost atom lies at a depth of 0.0 Å for S and 0.2 Å for Na", "note": "The lattice lengths are the unstrained crystal's, and the bare levels the strained film's.", "hse06_gap_eV": 2.77, "r2scan_rvv10_gap_without_spin_orbit_coupling_eV": 1.96, "spin_orbit_coupling_included": false, "bare_ionisation_energy_eV": 5.08, "bare_electron_affinity_eV": 2.31}, "fit": "1 cell of Na₂S₅(110) on 2 of BiInO₃(100), with [001] along [010], in 93.5 Å² and 224 atoms; the film is strained by +2.4% and −2.1% in the plane and +0.2% along its normal", "values": {"valence_offset_eV": 0.97, "conduction_offset_eV": 0.06, "work_of_separation_J_per_m2": 0.62, "shortest_distance_across_A": 2.24, "interface_dipole_eV": -0.87, "alignment": "between types I and II, as the two conduction edges are nearly level"}, "standard_errors": {}, "definitions": {"valence_offset_eV": "The film's valence edge less the substrate's.", "conduction_offset_eV": "The film's conduction edge less the substrate's.", "work_of_separation_J_per_m2": "The energy to part the interface into two relaxed slabs, with the film still strained.", "shortest_distance_across_A": "The shortest distance between an atom of the substrate and one of the film.", "interface_dipole_eV": "How far joining raises the film's levels against the substrate's, from where a common vacuum level puts them."}, "search": ["the learned potential PET-MAD, with D3's dispersion, relaxed 32 placings, and has a work of separation of 0.64 J/m² for this one", "BiInO₃ ends, before relaxing and in one cell of its face, in O₂, BiO at 0.9 Å, In₂O at 1.3 Å, Bi at 1.6 Å", "Na₂S₅ ends, before relaxing and in one cell of its face, in NaS, S at 0.9 Å, S₃ at 1.5 Å, Na₂ at 2.2 Å (the cut goes through a plane of NaS₂, and leaves it partly filled, with NaS)"], "other_endings": [], "bonding": "shortest distance across 2.24 Å (Na–O, the film's atom first); contacts within 1.17 times their covalent radii and 0.7 Å of both atoms' shortest: Na–O 5.3 per nm² at 2.24–2.68 Å, S–In 2.1 per nm² at 2.72–2.75 Å", "structure": {"cell_A": [[5.618, 0.0, 0.0], [0.0, 16.645, 0.0], [0.0, 0.0, 56.0]], "symbols": "O O Bi O In In O Bi O O O O Bi O In In O Bi O O O O Bi O In In O Bi O O O O Bi O In In O Bi O O O O Bi O In In O Bi O O O O Bi O In In O Bi O O O O Bi O In In O Bi O O O O Bi O In In O Bi O O O O Bi O In In O Bi O O O O Bi O In In O Bi O O O O Bi O In In O Bi O O O O Bi O In In O Bi O O O O Bi O In In O Bi O O O O Bi O In In O Bi O O S Na S S S S Na Na S S S S S Na Na S S S S S Na Na S S S S S Na Na S S S S S Na Na S S S S S Na Na S S S S S Na Na S S S S S Na Na S S S S S Na Na S S S S S Na Na S S S S S Na Na S S S S Na S", "substrate_atoms": 140, "positions_from_the_learned_potential_A": [[3.83, 5.84, 7.17], [3.94, 1.86, 7.24], [3.04, 8.32, 7.7], [0.73, 3.95, 7.87], [5.56, 5.93, 8.29], [0.02, 2.03, 8.36], [4.98, 8.03, 8.55], [2.85, 4.31, 8.36], [1.87, 6.19, 9.13], [1.8, 1.15, 9.25], [4.52, 5.35, 10.05], [4.77, 1.95, 10.32], [5.58, 8.25, 10.86], [2.13, 3.85, 10.85], [2.78, 5.98, 11.17], [2.78, 1.85, 11.13], [3.44, 8.02, 11.45], [5.61, 4.11, 11.58], [0.9, 6.11, 12.17], [1.09, 1.2, 12.41], [3.9, 5.37, 12.94], [3.71, 1.94, 13.18], [2.82, 8.31, 13.81], [0.64, 3.87, 13.89], [5.62, 6.02, 14.16], [0.0, 1.86, 14.17], [4.98, 8.03, 14.44], [2.8, 4.15, 14.52], [1.91, 6.1, 15.15], [1.72, 1.2, 15.39], [4.52, 5.37, 15.92], [4.72, 1.94, 16.17], [5.61, 8.31, 16.8], [2.17, 3.87, 16.87], [2.81, 6.02, 17.15], [2.81, 1.86, 17.15], [3.45, 8.03, 17.43], [0.01, 4.15, 17.5], [0.9, 6.1, 18.13], [1.09, 1.2, 18.38], [3.9, 5.37, 18.91], [3.71, 1.94, 19.16], [2.82, 8.31, 19.79], [0.64, 3.87, 19.86], [5.62, 6.02, 20.14], [0.0, 1.86, 20.14], [4.98, 8.03, 20.41], [2.8, 4.15, 20.49], [1.91, 6.1, 21.12], [1.72, 1.2, 21.37], [4.52, 5.37, 21.89], [4.73, 1.94, 22.13], [5.61, 8.26, 22.74], [2.19, 3.89, 22.87], [2.82, 6.02, 23.15], [2.86, 1.87, 23.11], [3.48, 8.02, 23.45], [0.02, 4.16, 23.52], [0.88, 6.11, 24.11], [1.17, 1.23, 24.27], [3.93, 5.3, 24.97], [3.83, 2.06, 25.18], [2.76, 8.39, 25.95], [0.69, 3.86, 25.83], [0.03, 6.15, 26.17], [0.17, 1.77, 26.06], [4.88, 8.11, 26.42], [2.75, 4.22, 26.49], [1.98, 6.15, 26.93], [1.79, 1.36, 27.34], [3.83, 14.16, 7.17], [3.94, 10.18, 7.24], [3.04, 0.0, 7.7], [0.73, 12.27, 7.87], [5.56, 14.26, 8.29], [0.02, 10.35, 8.36], [4.98, 16.36, 8.55], [2.85, 12.63, 8.36], [1.87, 14.51, 9.13], [1.8, 9.47, 9.25], [4.52, 13.68, 10.05], [4.77, 10.28, 10.32], [5.58, 16.57, 10.86], [2.13, 12.17, 10.85], [2.78, 14.3, 11.17], [2.78, 10.17, 11.13], [3.44, 16.34, 11.45], [5.61, 12.43, 11.58], [0.9, 14.43, 12.17], [1.09, 9.53, 12.41], [3.9, 13.69, 12.94], [3.71, 10.26, 13.18], [2.82, 16.63, 13.81], [0.64, 12.19, 13.89], [5.62, 14.34, 14.16], [0.0, 10.18, 14.17], [4.98, 16.36, 14.44], [2.8, 12.47, 14.52], [1.91, 14.42, 15.15], [1.72, 9.53, 15.39], [4.52, 13.69, 15.92], [4.72, 10.26, 16.17], [5.61, 16.63, 16.8], [2.17, 12.19, 16.87], [2.81, 14.34, 17.15], [2.81, 10.18, 17.15], [3.45, 16.36, 17.43], [0.01, 12.47, 17.5], [0.9, 14.42, 18.13], [1.09, 9.53, 18.38], [3.9, 13.69, 18.91], [3.71, 10.26, 19.16], [2.82, 16.63, 19.79], [0.64, 12.19, 19.86], [5.62, 14.34, 20.14], [0.0, 10.18, 20.14], [4.98, 16.36, 20.41], [2.8, 12.47, 20.49], [1.91, 14.42, 21.12], [1.72, 9.53, 21.37], [4.52, 13.69, 21.89], [4.7, 10.24, 22.13], [0.03, 16.63, 22.72], [2.18, 12.16, 22.82], [2.83, 14.32, 23.14], [2.82, 10.14, 23.15], [3.5, 16.34, 23.43], [0.01, 12.38, 23.39], [0.84, 14.41, 23.9], [1.06, 9.54, 24.24], [3.86, 13.57, 24.92], [3.7, 10.38, 25.2], [2.9, 0.09, 25.79], [0.61, 12.2, 25.72], [5.62, 14.44, 25.85], [0.03, 10.1, 26.0], [5.02, 16.4, 26.35], [2.6, 12.48, 26.52], [1.89, 14.51, 26.74], [1.67, 9.82, 27.27], [1.85, 15.34, 48.83], [4.09, 13.65, 48.57], [3.49, 16.23, 47.95], [1.0, 14.01, 47.48], [1.73, 8.27, 47.43], [1.96, 12.12, 47.52], [5.49, 10.15, 46.54], [2.72, 1.87, 46.51], [3.3, 8.26, 46.16], [3.54, 12.23, 46.19], [4.19, 6.35, 46.16], [0.53, 0.19, 45.51], [1.69, 4.17, 45.47], [3.88, 14.99, 45.38], [1.03, 6.99, 44.83], [4.59, 1.17, 44.6], [3.31, 5.16, 44.7], [1.44, 15.65, 44.06], [0.85, 9.78, 43.99], [0.52, 13.78, 43.98], [2.68, 11.86, 43.39], [5.46, 3.6, 43.37], [4.84, 9.96, 42.75], [4.52, 13.91, 42.7], [3.92, 8.09, 42.66], [2.01, 1.98, 42.17], [0.8, 5.93, 42.11], [4.3, 0.06, 42.07], [1.49, 8.8, 41.34], [3.61, 2.94, 41.29], [4.82, 6.89, 41.23], [1.11, 0.77, 40.75], [1.71, 11.59, 40.7], [2.02, 15.54, 40.66], [5.47, 13.66, 40.02], [2.66, 5.33, 40.03], [3.29, 11.76, 39.39], [3.6, 15.71, 39.35], [4.21, 9.89, 39.3], [0.48, 3.78, 38.82], [1.71, 7.72, 38.75], [3.82, 1.86, 38.71], [1.02, 10.61, 37.98], [4.52, 4.75, 37.94], [3.29, 8.69, 37.87], [1.39, 2.58, 37.39], [0.8, 13.4, 37.34], [0.48, 0.71, 37.29], [2.66, 15.46, 36.66], [5.46, 7.14, 36.66], [4.84, 13.58, 36.04], [4.52, 0.87, 35.99], [3.92, 11.7, 35.94], [2.01, 5.59, 35.45], [0.8, 9.55, 35.39], [4.3, 3.67, 35.36], [1.49, 12.41, 34.62], [3.61, 6.55, 34.58], [4.82, 10.5, 34.51], [1.11, 4.39, 34.03], [1.71, 15.2, 33.98], [2.14, 2.59, 33.77], [5.46, 0.72, 33.38], [2.7, 8.91, 33.33], [3.41, 15.31, 32.84], [3.55, 2.78, 32.28], [4.29, 13.4, 32.78], [0.63, 7.31, 31.94], [1.83, 11.24, 32.01], [3.97, 5.59, 31.84], [1.13, 14.11, 31.48], [4.75, 8.54, 31.3], [3.51, 12.18, 31.3], [1.63, 6.51, 30.29], [0.65, 0.34, 30.8], [0.57, 4.8, 29.66], [2.23, 2.21, 29.51], [0.97, 9.8, 29.48], [4.59, 0.34, 29.62], [4.59, 5.46, 28.55], [3.8, 15.09, 29.66], [0.67, 12.73, 29.15], [1.23, 15.91, 28.35], [4.7, 13.68, 28.33]], "relaxed_positions_A": [[3.83, 5.84, 7.17], [3.94, 1.86, 7.24], [3.04, 8.32, 7.7], [0.73, 3.95, 7.87], [5.56, 5.93, 8.29], [0.02, 2.03, 8.36], [4.98, 8.03, 8.55], [2.85, 4.31, 8.36], [1.87, 6.19, 9.13], [1.8, 1.15, 9.25], [4.52, 5.35, 10.05], [4.77, 1.95, 10.32], [5.58, 8.25, 10.86], [2.13, 3.85, 10.85], [2.78, 5.98, 11.17], [2.78, 1.85, 11.13], [3.44, 8.02, 11.45], [5.61, 4.11, 11.58], [0.9, 6.11, 12.17], [1.09, 1.2, 12.41], [3.9, 5.37, 12.94], [3.71, 1.94, 13.18], [2.82, 8.31, 13.81], [0.64, 3.87, 13.89], [5.62, 6.02, 14.16], [0.0, 1.86, 14.17], [4.98, 8.03, 14.44], [2.8, 4.15, 14.52], [1.91, 6.1, 15.15], [1.72, 1.2, 15.39], [4.52, 5.37, 15.92], [4.72, 1.94, 16.17], [5.61, 8.31, 16.8], [2.17, 3.87, 16.87], [2.81, 6.02, 17.15], [2.81, 1.86, 17.15], [3.45, 8.03, 17.43], [0.01, 4.15, 17.5], [0.9, 6.1, 18.13], [1.09, 1.2, 18.38], [3.9, 5.37, 18.91], [3.71, 1.94, 19.16], [2.82, 8.31, 19.79], [0.64, 3.87, 19.86], [5.62, 6.02, 20.14], [0.0, 1.86, 20.14], [4.98, 8.03, 20.41], [2.8, 4.15, 20.49], [1.91, 6.1, 21.12], [1.72, 1.2, 21.37], [4.52, 5.37, 21.89], [4.73, 1.94, 22.13], [5.6, 8.27, 22.74], [2.19, 3.89, 22.88], [2.81, 6.03, 23.15], [2.86, 1.87, 23.11], [3.48, 8.02, 23.45], [0.02, 4.17, 23.5], [0.87, 6.11, 24.11], [1.18, 1.22, 24.27], [3.92, 5.31, 24.96], [3.84, 2.04, 25.16], [2.77, 8.4, 25.94], [0.68, 3.87, 25.85], [0.01, 6.15, 26.17], [0.18, 1.78, 26.05], [4.88, 8.12, 26.44], [2.74, 4.24, 26.48], [1.97, 6.15, 26.93], [1.79, 1.38, 27.34], [3.83, 14.16, 7.17], [3.94, 10.18, 7.24], [3.04, 0.0, 7.7], [0.73, 12.27, 7.87], [5.56, 14.26, 8.29], [0.02, 10.35, 8.36], [4.98, 16.36, 8.55], [2.85, 12.63, 8.36], [1.87, 14.51, 9.13], [1.8, 9.47, 9.25], [4.52, 13.68, 10.05], [4.77, 10.28, 10.32], [5.58, 16.57, 10.86], [2.13, 12.17, 10.85], [2.78, 14.3, 11.17], [2.78, 10.17, 11.13], [3.44, 16.34, 11.45], [5.61, 12.43, 11.58], [0.9, 14.43, 12.17], [1.09, 9.53, 12.41], [3.9, 13.69, 12.94], [3.71, 10.26, 13.18], [2.82, 16.63, 13.81], [0.64, 12.19, 13.89], [5.62, 14.34, 14.16], [0.0, 10.18, 14.17], [4.98, 16.36, 14.44], [2.8, 12.47, 14.52], [1.91, 14.42, 15.15], [1.72, 9.53, 15.39], [4.52, 13.69, 15.92], [4.72, 10.26, 16.17], [5.61, 16.63, 16.8], [2.17, 12.19, 16.87], [2.81, 14.34, 17.15], [2.81, 10.18, 17.15], [3.45, 16.36, 17.43], [0.01, 12.47, 17.5], [0.9, 14.42, 18.13], [1.09, 9.53, 18.38], [3.9, 13.69, 18.91], [3.71, 10.26, 19.16], [2.82, 16.63, 19.79], [0.64, 12.19, 19.86], [5.62, 14.34, 20.14], [0.0, 10.18, 20.14], [4.98, 16.36, 20.41], [2.8, 12.47, 20.49], [1.91, 14.42, 21.12], [1.72, 9.53, 21.37], [4.52, 13.69, 21.89], [4.7, 10.24, 22.12], [0.03, 16.63, 22.72], [2.18, 12.17, 22.83], [2.83, 14.32, 23.13], [2.82, 10.14, 23.14], [3.5, 16.35, 23.44], [0.02, 12.39, 23.38], [0.84, 14.41, 23.91], [1.06, 9.55, 24.24], [3.86, 13.57, 24.91], [3.71, 10.37, 25.19], [2.93, 0.1, 25.79], [0.62, 12.2, 25.73], [5.62, 14.44, 25.84], [0.04, 10.1, 26.0], [5.04, 16.41, 26.36], [2.61, 12.49, 26.51], [1.89, 14.5, 26.75], [1.68, 9.83, 27.27], [1.85, 15.3, 48.86], [4.09, 13.61, 48.6], [3.48, 16.19, 47.98], [1.0, 13.96, 47.51], [1.72, 8.22, 47.46], [1.95, 12.07, 47.55], [5.48, 10.1, 46.56], [2.71, 1.82, 46.53], [3.3, 8.21, 46.19], [3.53, 12.18, 46.22], [4.19, 6.31, 46.19], [0.53, 0.15, 45.54], [1.68, 4.13, 45.5], [3.87, 14.95, 45.41], [1.03, 6.95, 44.85], [4.58, 1.13, 44.63], [3.3, 5.12, 44.73], [1.44, 15.6, 44.09], [0.84, 9.73, 44.02], [0.51, 13.74, 44.01], [2.67, 11.82, 43.42], [5.46, 3.56, 43.4], [4.83, 9.92, 42.78], [4.52, 13.86, 42.73], [3.91, 8.05, 42.69], [2.01, 1.94, 42.2], [0.8, 5.89, 42.14], [4.3, 0.01, 42.1], [1.48, 8.76, 41.37], [3.61, 2.89, 41.32], [4.82, 6.84, 41.26], [1.1, 0.73, 40.78], [1.71, 11.55, 40.73], [2.02, 15.5, 40.69], [5.46, 13.61, 40.05], [2.65, 5.29, 40.06], [3.29, 11.72, 39.42], [3.6, 15.67, 39.38], [4.2, 9.85, 39.33], [0.48, 3.73, 38.85], [1.7, 7.68, 38.78], [3.82, 1.82, 38.74], [1.01, 10.57, 38.01], [4.52, 4.71, 37.97], [3.28, 8.65, 37.9], [1.39, 2.54, 37.42], [0.79, 13.35, 37.37], [0.48, 0.66, 37.32], [2.65, 15.42, 36.69], [5.46, 7.1, 36.69], [4.83, 13.53, 36.07], [4.52, 0.83, 36.02], [3.91, 11.66, 35.97], [2.01, 5.55, 35.48], [0.8, 9.5, 35.42], [4.3, 3.62, 35.39], [1.48, 12.37, 34.65], [3.61, 6.5, 34.61], [4.82, 10.45, 34.54], [1.1, 4.34, 34.06], [1.71, 15.16, 34.01], [2.15, 2.56, 33.82], [5.46, 0.68, 33.39], [2.69, 8.89, 33.34], [3.39, 15.28, 32.82], [3.56, 2.76, 32.32], [4.29, 13.38, 32.79], [0.62, 7.28, 31.97], [1.81, 11.22, 32.03], [3.97, 5.58, 31.84], [1.11, 14.09, 31.48], [4.75, 8.53, 31.32], [3.5, 12.18, 31.32], [1.63, 6.48, 30.33], [0.64, 0.33, 30.8], [0.55, 4.79, 29.71], [2.23, 2.21, 29.5], [0.97, 9.78, 29.46], [4.58, 0.36, 29.61], [4.58, 5.47, 28.58], [3.77, 15.12, 29.64], [0.58, 12.7, 29.19], [1.19, 15.94, 28.31], [4.68, 13.73, 28.33]], "largest_force_eV_per_A": 0.071}, "notes_on_the_results": {"warnings": ["Na₂S₅'s bare levels, and so the dipole, are those of its partly filled plane, and may be far from a real surface's. So may the line-up, where the crystals hardly bond.", "The joined cell has rearranged, moving an atom of Na in Na₂S₅ by 1.6 Å, and another search could end elsewhere.", "The comparison with measurements had no search of the whole zone, and took every spin–orbit shift from r²SCAN, so it doesn't test how the edges of BiInO₃ are found here."]}, "run_times": ["structure search with the learned potential PET-MAD and D3 (224 atoms): 619 s on 16 vCPUs (Intel Xeon).", "r²SCAN+rVV10 potentials and edges of a bulk crystal in our DFT code, 2 runs (20 to 28 atoms): 10 to 12 s each on 16 vCPUs (AMD EPYC).", "HSE06 band edges of a bulk crystal in our DFT code, 2 runs (20 to 28 atoms): 9 to 13 s each on 60 vCPUs (AMD EPYC).", "r²SCAN+rVV10 relaxation of a slab in our DFT code, 3 runs (84 to 224 atoms): 95 to 647 s each on 16 vCPUs (Intel Xeon).", "r²SCAN+rVV10 single point of a slab in our DFT code, 3 runs (84 to 224 atoms): 64 to 343 s each on 16 vCPUs (Intel Xeon).", "HSE06 band edges of BiInO₃, at listed points and over the zone, in our DFT code (20 atoms): 39 s on 16 vCPUs (Intel Xeon).", "HSE06 band edges of BiInO₃ over the zone, without and with spin–orbit coupling, each started from r²SCAN, in our DFT code (20 atoms): 426 s on 16 vCPUs (Intel Xeon).", "HSE06 band edges of Na₂S₅, at listed points and over the zone, in our DFT code (28 atoms): 15 s on 16 vCPUs (AMD EPYC)."]}